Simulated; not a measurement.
{"capacitor": "A film of wurtzite Al₀.₆₇Sc₀.₃₃N (0001), 8 cation planes thick, at the polar bulk's lattice, between Ti-ended TiN(111) electrodes, polarised upwards, with one added N atom in the top electrode", "model": "It's a periodic stack at 0 K, which starts as one domain with abrupt, coherent interfaces, though the search may move their outermost anions. One slab of the electrode joins the film's top to the next image's bottom, which shorts the capacitor. The cell's area is 55.3 Å², each plane has 6 of the film's cations, and the electrodes are strained onto it. The alloy is one ordered arrangement, with the same composition in every layer, and its rarer cations in zigzag chains of neighbours across the film, so its gap can differ from a random alloy's. Unless a change is named, the film starts stoichiometric, in whole bilayers. Polarisation is counted from the flat, layered form's, so it points to the metal-polar face.", "method": "Plane-wave PAW DFT in VASP 6.6.1 at 520 eV, with 3 irreducible k-points, Gaussian smearing of 0.15 eV and no spin. For each face the learned potential PET-MAD proposed structures, from a basin-hopping search of the registry and the outermost atoms' places, at one orientation of the electrode. Where it found several low ones, they were ranked by three DFT steps each, in a film of 6 cation planes whose middle was held as in the bulk. The whole stack's atoms and its third cell vector were then relaxed in r²SCAN+rVV10, with PET-MAD proposing the steps. Every other method is a single point on that structure. In that relaxed stack PET-MAD tried 24 places for the atom. After three DFT steps its best starts had 0.00 eV and 0.06 eV over the one that was relaxed in r²SCAN+rVV10, as a neutral cell. The defect repeats every 55 Å² (1.8×10¹⁴ cm⁻²), with its nearest image 5.6 Å away. A defect can trade electrons with the electrodes, and a charged one is then a sheet of charge, which can cost more than a dilute one would. The N comes from N₂ at 0 K, with no zero-point energy or correction of the molecule's binding. Where atoms took each other's sites, the defect is given where it ended. The bands' shifts are those of the electrostatic potential at the cations. A barrier is the distance from the Fermi level to the film's band edge, extrapolated to its outermost cations along the straight line of the electrostatic potential at its middle's atoms, whose slope is the field. In a polar (001) fluorite that line is fitted with a tail from each face, which falls to 31% a plane, so its field is the one that the middle would have without the faces' distortions. r²SCAN+rVV10's edges are those of a crystal that repeats the film's middle, on a Γ-centred mesh and without spin–orbit coupling. A layer's offset is null where it lacks a fifth or more of the bulk's anions.", "known_errors": "These energies have no measured values to be checked against. Faces of nearly the same energy can have very different barriers, and the search can miss a lower one. Between HfO₂, Hf₀.₅Zr₀.₅O₂ and ZrO₂ on one electrode, beyond the usual shift between those films, 30% of the barriers differed by over 0.25 eV (14% of their mean), and the worst by 2.5 eV, which can reverse the change on switching. So such a difference may come from the face that was found, and not from the film or electrode.", "numerical_checks": "The relaxation took 5 DFT points, and left a largest force of 0.021 eV/Å. A single point with spin ended with no moment over 0.05 µB.", "doubts": ["The electrode is strained by up to 5.6%."], "the_film's_bulk": {"lattice": "stress-free", "atoms_in_its_cell": 12, "that_cell's_r²SCAN+rVV10_edges_A": [5.636, 5.657, 4.96], "angles_deg": [90.0, 90.0, 119.9], "gaps_eV": {"r²SCAN+rVV10": 3.28, "PBEsol": 2.8, "LDA": 2.75, "RPBE": 2.94, "TASK": 3.93, "HSE06": 4.2}, "the_polar_phase's_r²SCAN+rVV10_polarisation_across_the_film_uC_per_cm2": 106.3, "its_PBEsol_optical_permittivity": 5.7}, "the_electrodes": {"crystal": "rock-salt TiN", "face": "Ti-ended TiN(111)", "r²SCAN+rVV10_bulk_a_b_c_A": [4.222, 4.222, 4.222], "principal_strains_to_fit_the_film_percent": [-5.1, -5.6], "atomic_planes": 7, "atoms_in_its_first_plane": {"Ti": 8}}, "energy_to_make_it_eV": {"r²SCAN+rVV10": 5.12, "PBEsol": 5.09, "LDA": 4.87, "RPBE": 5.34, "the_methods_agree_in_sign": "yes", "PBEsol_on_a_finer_k-mesh": 5.12}, "without_the_defect": {"outcome": "It stays polar, with 106% of the bulk's polarisation across its middle.", "r²SCAN+rVV10_barriers_at_the_bottom_and_top_eV": {"for_electrons": [0.73, 1.78], "for_holes": [2.67, 1.62]}, "r²SCAN+rVV10_upward_field_MV_per_cm": 6.0}, "r²SCAN+rVV10_surroundings": {"the_moved_or_added_atom": {"height_above_the_bottom_cation_plane_A": 23.23, "its_nearest_atoms_A": "N 1.30; Ti 1.90; Ti 1.90; Ti 1.90; N 2.61; N 2.62; N 2.62; Ti 2.73", "Bader_charge_e": -0.99, "depth_past_the_electrode's_first_plane_of_metal_A": 3.16}, "electrons_that_the_electrode's_own_atoms_gain_at_the_bottom_and_top_by_Bader": [-0.47, -0.53], "cation_planes_from_the_bottom": {"height_A": [0.0, 2.47, 4.96, 7.46, 9.96, 12.45, 14.94, 17.46], "cations'_offset_above_their_layer's_anions_A": [0.63, 0.53, 0.53, 0.54, 0.54, 0.54, 0.53, 0.57], "that_offset_in_the_bulk_A": [0.5, 0.5, 0.5, 0.5, 0.5, 0.5, 0.5, 0.5], "states_at_the_Fermi_level_per_eV_and_cation": [0.076, 0.0088, 0.001, 0.00013, 0.00022, 0.001, 0.0071, 0.027], "cations'_mean_Bader_charge_e": [2.15, 2.23, 2.23, 2.23, 2.23, 2.23, 2.22, 1.74], "that_offset_without_the_defect_A": [0.63, 0.53, 0.53, 0.54, 0.54, 0.54, 0.53, 0.56], "the_defect's_shift_of_the_bands_against_the_Fermi_level_eV": [0.03, 0.04, 0.04, 0.04, 0.04, 0.04, 0.02, 0.03]}}, "r²SCAN+rVV10_structure": {"formula": "Sc16N73Al32Ti32", "cell_A": [[5.636, 0.0, 0.0], [0.0, 9.81, 0.0], [0.195, -4.89, 30.172]], "only_these_atoms_are_printed": "those within 4.5 Å of the defect", "atoms_x_y_z_A": "Ti 4.80 0.01 19.90; Ti 0.51 7.30 20.01; Ti 3.35 7.35 20.02; Ti 3.35 2.47 20.05; Ti 0.51 2.51 20.05; Ti 1.95 0.01 20.15; N 4.76 8.13 21.17; N 3.40 0.83 21.21; N 1.93 8.15 21.21; N 0.51 0.85 21.21; N 1.94 3.34 21.27; Ti 0.48 8.96 22.37; Ti 3.41 8.96 22.38; Ti 1.94 1.72 22.42; Ti 1.94 6.58 22.58; Ti 4.76 1.61 22.58; Ti 0.54 4.11 22.59; Ti 4.76 6.54 22.59; Ti 3.34 4.11 22.59; N 1.94 0.00 23.23; N 4.76 0.01 23.87; N 0.55 2.43 23.89; N 0.55 7.41 23.89; N 3.34 2.43 23.89; N 3.33 7.41 23.90; N 1.95 0.02 24.53; Ti 4.76 8.22 25.17; Ti 1.94 3.26 25.19; Ti 1.93 8.13 25.37; Ti 0.47 0.85 25.38; Ti 3.41 0.86 25.39; N 1.93 1.67 26.52; N 3.37 9.03 26.54; N 0.50 8.98 26.55; Ti 1.93 0.03 27.71"}, "run_times": ["r²SCAN+rVV10 relaxation of the film's bulk crystal in VASP (12 atoms): 1,844 s on 32 vCPUs (AMD EPYC).", "r²SCAN+rVV10, PBEsol, LDA, RPBE, TASK band edges of the film's bulk crystal in VASP (12 atoms): 82 s on 32 vCPUs (Intel Xeon).", "HSE06 band edges of the film's bulk crystal in VASP (12 atoms): 927 s on 32 vCPUs (AMD EPYC).", "r²SCAN+rVV10 Berry phases and PBEsol optical permittivity of the film's bulk crystal in VASP (12 atoms): 672 s on 32 vCPUs (AMD EPYC).", "r²SCAN+rVV10 relaxation of an electrode's bulk crystal in VASP (8 atoms): 752 s on 16 vCPUs (AMD EPYC).", "r²SCAN+rVV10 relaxation and single points of a molecule in VASP (2 atoms): 178 s on 16 vCPUs (AMD EPYC).", "search for an interface's structure with the learned potential PET-MAD, 2 runs (104 atoms): 495 to 572 s each on 32 vCPUs (AMD EPYC, Intel Xeon).", "first relaxation of a capacitor with the learned potential PET-MAD, 5 runs (128 to 152 atoms): 16 to 29 s each on 8 vCPUs (AMD EPYC).", "r²SCAN+rVV10 relaxation of a capacitor in VASP, with steps from PET-MAD, 8 runs (128 to 153 atoms): 1,093 to 3,572 s each on 32 vCPUs (AMD EPYC, Intel Xeon).", "search for a defect's site with the learned potential PET-MAD (152 atoms): 106 s on 32 vCPUs (Intel Xeon).", "r²SCAN+rVV10 single point of a capacitor in VASP, with Bader charges by critic2, 2 runs (152 to 153 atoms): 789 to 1,287 s each on 32 vCPUs (AMD EPYC, Intel Xeon).", "PBEsol, LDA, RPBE single points of a capacitor in VASP, 2 runs (152 to 153 atoms): 909 to 1,406 s each on 32 vCPUs (AMD EPYC, Intel Xeon).", "PBEsol single point of a capacitor in VASP, 2 runs (152 to 153 atoms): 941 to 966 s each on 32 vCPUs (Intel Xeon).", "r²SCAN+rVV10 single point of a capacitor with spin in VASP, 2 runs (152 to 153 atoms): 2,664 to 3,275 s each on 32 vCPUs (AMD EPYC, Intel Xeon).", "TASK single point of a capacitor in VASP (152 atoms): 976 s on 32 vCPUs (AMD EPYC).", "r²SCAN+rVV10 band edges and Berry phase of a crystal that repeats the film's middle in VASP (12 atoms): 92 s on 32 vCPUs (AMD EPYC)."]}